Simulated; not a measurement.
{"formula": "ZrS2I2", "space_group": "C2/m", "property": "core-level binding energy in X-ray photoemission", "of": {"line": "S 2p3/2"}, "method": {"name": "HSE06 without the valence electrons' spin–orbit coupling, with a core electron taken out of one atom in a supercell of 50 atoms, and the valence electrons relaxed (ΔSCF)", "program": "dft", "known_error": "In our tests without moments, this calculation in HSE06 missed 25 measured lines of B to Ti by 0.45 eV on average, mostly on the low side."}, "notes": ["The hole leaves the supercell charged. The DFT code adds 0.33 eV for its periodic images, with the electrons' permittivity of 4.3 to 6.2 that it gives in r²SCAN.", "Counted from the valence band's top, an energy tells as much of that top as of the atom's charge, and a spectrum that is counted from the Fermi level would lie higher.", "If the valence band's top is mainly of the p states of I, spin–orbit coupling would raise it, and the energy with it, by tenths of an eV.", "The sites of S are numbered as the structure lists them, and a value without a site is the mean over its atoms.", "The energies are the calculation's own, with no measured line to set their scale. In the supercell, the DFT code's search for a lower state of the electrons was off. Satellites, vibrations and surfaces are left out.", "The remaining notes are on the crystal's structure and ground state.", "The gap in r²SCAN+rVV10 is typically 20 to 30% too narrow, by our tests.", "With spin–orbit coupling a gap in r²SCAN+rVV10 is usually too narrow, so it needn't be nearer the real one than the gap without."], "structure": {"cell": {"a": 7.287, "b": 12.346, "c": 7.468, "beta": 110.29}, "sites": [["Zr", "4g", 0, 0.1364, 0], ["S", "4i", 0.1215, 0, 0.2853], ["S", "4i", 0.2883, 0, 0.1116], ["I", "8j", 0.2401, 0.1991, 0.7542]], "relaxed_in": "r²SCAN+rVV10", "starting_structure": "a guess, made by putting other elements into a structure that a learned potential had relaxed, and scaling its cell"}, "values": {"binding_energy_from_the_valence_band_top_eV": 161.27, "binding_energy_from_the_valence_band_top_by_site_eV": {"S1": 161.24, "S2": 161.3}, "counted_from": "the valence band's top"}, "ground_state": {"method": "r²SCAN+rVV10", "program": "dft", "energy_above_hull_meV_per_atom": 12, "magnetic_order": "none"}, "notes_on_the_results": {"notes": ["The same calculation in plain r²SCAN gives a mean of 163.63 eV. Part of that difference is the core's own, and alike in all of the element's crystals."]}, "run_times": {"this_property": ["HSE06 single point (10 atoms, 30 k-points): 21 s on 16 vCPUs (Intel Xeon).", "r²SCAN DFPT permittivity and Born charges with their ground state (10 atoms, 63 k-points, further k-points of its own for the field's response): 29 s on 16 vCPUs (Intel Xeon).", "pydefect, image-charge correction: 2 s on 4 vCPUs (AMD EPYC).", "HSE06 ΔSCF core-level binding energy from a ground state and a spin-polarised core-hole run, 2 runs (50 atoms, 6 k-points): 32 to 43 min each on 32 vCPUs (Intel Xeon).", "r²SCAN+rVV10 single point (10 atoms, 30 k-points): 9 s on 4 vCPUs (Intel Xeon).", "r²SCAN single point (10 atoms, 30 k-points): 5 s on 4 vCPUs (AMD EPYC).", "r²SCAN ΔSCF core-level binding energy from a ground state and a spin-polarised core-hole run, 2 runs (50 atoms, 6 k-points): 2.0 to 3.4 min each on 16 vCPUs.", "Together these used 42 vCPU-hours."]}}